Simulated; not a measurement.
{"formula": "BaCuCmSe3", "space_group": "Cmcm", "property": "altermagnetism and spin splitting", "method": {"name": "r²SCAN+rVV10", "program": "dft", "known_error": "Its classing of a given order agreed with a second analysis for all 137 antiferromagnets in our tests, so it is as sure as the calculated order and structure."}, "notes": ["The values leave out spin–orbit coupling.", "The remaining notes are on the crystal's structure and ground state.", "Nearly all the compounds of Cm from which the hull is built are copies of like elements' compounds, so a missing competing phase is likelier than usual.", "The gap in r²SCAN+rVV10 is typically 20 to 30% too narrow, by our tests.", "With spin–orbit coupling a gap in r²SCAN+rVV10 is usually too narrow, so it needn't be nearer the real one than the gap without.", "r²SCAN+rVV10 can choose the wrong magnetic order, or give one to a crystal that really has none."], "caution": "The crystal's structure or ground state is in some doubt; see the notes after the results.", "values": {"is_altermagnet": false, "largest_spin_moment_within_a_sphere_μB": 6.7, "best_other_order_less_best_altermagnet_meV_per_magnetic_atom": -1.6}, "structure": {"cell": {"a": 4.191, "b": 13.918, "c": 10.768}, "sites": [["Ba", "4c", 0, 0.2542, 0.25], ["Cu", "4c", 0, 0.533, 0.25], ["Cm", "4a", 0, 0, 0], ["Se", "4c", 0, 0.9317, 0.25], ["Se", "8f", 0, 0.3632, 0.5657]], "relaxed_in": "r²SCAN+rVV10", "starting_structure": "a guess, made by putting other elements into another crystal's structure, with its cell estimated from like compounds, by learned potentials and a fit to DFT's volumes"}, "ground_state": {"method": "r²SCAN+rVV10", "program": "dft", "energy_above_hull_meV_per_atom": 0, "magnetic_order": "antiferromagnetic"}, "notes_on_the_results": {"notes": ["In the calculated order, spins are opposed in all of the Cm–Cm pairs at 4.19 Å and in all at 5.38 Å. The real crystal's pattern can be another.", "It isn't an altermagnet, since a translation takes one spin's atoms to the other's, which makes the two spins' bands the same at every k-point. Of the orders that were searched, the best altermagnet lies 1.6 meV per Cm higher. That compares the best order of each sort on the structure and k-points of the search's rougher runs, and so leaves out what each gains by relaxing.", "The remaining notes are on the crystal's structure and ground state.", "The ground state's band edges weren't searched for again with spin–orbit coupling, so its gap with that may be too wide."]}}